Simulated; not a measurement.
{"property": "nucleation of a metal on a surface: a small cluster, flat against heaped", "metal": "Pt", "atoms": 4, "substrate": "bare θ-TaN(0001), ending in Ta", "series": ["Pt clusters on bare θ-TaN(0001), ending in Ta, by the number of atoms", "Clusters of 4 atoms on bare θ-TaN(0001), ending in Ta, by the metal", "Clusters of 4 Pt atoms, by the substrate"], "slab": "The slab was cut from the bulk crystal, with 7 atomic layers, and Ta outermost on both sides. The lowest 3 are held at the bulk's places. Its cell has 84 atoms. θ-TaN has the structure of WC, and isn't the usual hexagonal phase, ε. Barrier films are mostly cubic or amorphous.", "method": "Plane-wave PAW DFT, with a dipole correction, a 3×3 k-mesh and 0.15 eV of Gaussian smearing, from which the energies are extrapolated to none. PBEsol (cutoff 510 eV) chose the structures. r²SCAN+rVV10 (570 eV) and RPBE (510 eV) relaxed those again wherever they give a value, with no wider search. All are on r²SCAN+rVV10's lattice. In the DFT code each final energy had a search for lower electronic states with collinear spins, which doesn't try every magnetic order. There is no spin–orbit, zero-point or thermal term, and no vibrations were calculated. The free atom is in each method's lowest state, which needn't be the real atom's.", "search": "The learned potentials PET-MAD-S v1.6.0 and PET-OMat-S v1.0.0 (with D3) and a third one relaxed 450 random, grown and altered starts, and any that split or came within 4.3 Å of its periodic image was dropped. PBEsol at 450 eV on a 2×2 k-mesh shifted off Γ began to relax 17 of their low structures, and went on with 4, of which 3 had the full settings. A potential also chose some of the relaxations' steps, but every structure here ends on DFT's own forces (at most 0.06 eV/Å, or 0.08 in the other relaxed methods).", "definitions": "A cluster is heaped if an atom sits on top of others, or stands over 1.2 Å above one and clearly further from the slab, so an upright one counts. Any other is called flat, and can be tilted, puckered or even three-dimensional. Either may be a saddle. One under which a bond of the slab has parted counts apart, as reacted. Reactions, alloying and defects weren't searched for. But for their difference, the energies are of the lower of flat and heaped, and a positive binding is a gain.", "known_errors": "This method missed our own marks against measurements. In r²SCAN+rVV10, dimers' binding on metals had a median error of 47% (0.09 eV; always guessing the measured median gives 34%), too strong in 6 of 14, with the right sign in 10 of 11 changes over 0.1 eV. Lone atoms' binding, nearly all on metals, had a median error of 26% (0.53 eV; always guessing the measured median gives 15%), too strong in 21 of 26, with the right sign in 48 of 62 changes over 0.1 eV. Whether the flat cluster of six is the lower gave the observed wetting in 50 of 59 pairs, and wrongly said 'wets' in 9 and 'does not wet' in 0, while guessing that metals alone are wetted gets 50. No nitride, silica or passivated face was among these. A search of twice the effort from another seed, on 25 random pairs of this sort, ended over 0.1 eV lower for 8 of 129 structures and as much higher for 1 (by at most 1.2 eV, or 11% of that one's binding against free atoms). It found 6 forms that the first hadn't, and missed 3. With a denser mesh (and a metal one layer thicker) or a wider sheet, the binding per atom of 12 clusters of four against free atoms moved by at most 0.09 eV (2%). Heaped less flat moved by at most 0.11 eV (10% of its mean size), but for one case whose new search missed the lowest heap, by 2.0 eV.", "doubts": ["Some of these results are doubtful; see the notes after them."], "energies_eV": {"heaped less flat, for the whole cluster (positive if flat is lower)": {"PBEsol": 2.42, "RPBE": 2.25}, "binding per atom, against lone adatoms": {"PBEsol": -0.01, "r²SCAN+rVV10": 0.0, "RPBE": -0.11}, "binding of the last atom, against a lone adatom": {"PBEsol": 0.02, "r²SCAN+rVV10": 0.05, "RPBE": -0.12}, "energy per atom over the bulk metal": {"PBEsol": -1.31, "r²SCAN+rVV10": -1.4, "RPBE": -1.55}, "binding per atom, against free atoms": {"PBEsol": 7.72, "r²SCAN+rVV10": 7.51, "RPBE": 6.38}, "binding against two clusters, of 2 and 2 atoms": {"PBEsol": 0.19, "r²SCAN+rVV10": 0.26, "RPBE": 0.02}}, "agreement_on_the_sign": {"heaped less flat, for the whole cluster (positive if flat is lower)": "all 2 methods agree", "binding per atom, against lone adatoms": "too close to tell, as a value is within 0.04 eV of zero"}, "changes_of_form": ["In r²SCAN+rVV10 the heaped cluster became flat."], "structures_in_PBEsol": {"surface_cell_ang": [[10.15, 0.0], [-5.07, 8.79]], "flat": {"shape": "a line", "raised_atoms": 0, "distances_between_neighbours_ang": [2.8, 2.88, 2.89], "each_atom's_nearest_in_the_slab_ang": ["Ta 2.52, Ta 2.55, Ta 2.64", "Ta 2.57, Ta 2.60, Ta 2.65", "Ta 2.57, Ta 2.60, Ta 2.65", "Ta 2.52, Ta 2.55, Ta 2.64"], "heights_over_the_clean_slab's_highest_atom_but_H_ang": [1.92, 1.97, 1.97, 1.92], "largest_move_of_a_slab_atom_but_H_ang": 0.07, "bader_charge_e": -3.31, "atoms'_Hirshfeld_moments_muB": [0.0, 0.0, 0.0, 0.0], "moment_of_the_cell_muB": 0.0, "work_function_eV": 4.23, "binding_within_the_cluster_lifted_off_and_frozen_eV": 6.89, "binding_of_that_frozen_cluster_to_the_slab_eV": 24.0, "distance_to_its_periodic_image_ang": 5.1, "atoms_from_its_middle_ang": ["Pt 0.02 4.29 -0.03", "Pt -0.02 1.40 0.03", "Pt -0.02 -1.40 0.03", "Pt 0.02 -4.29 -0.03"], "nearest_slab_atoms_ang": ["Ta 1.67 4.38 -1.93", "Ta 1.67 -4.38 -1.93", "Ta -0.96 2.91 -1.94", "Ta -0.96 -2.91 -1.94", "Ta 1.67 -1.45 -1.91", "Ta 1.67 1.45 -1.91", "Ta -0.98 0.00 -1.94", "Ta -0.91 -5.87 -1.92", "Ta -0.91 5.87 -1.92", "N -0.07 -4.40 -3.38", "N -0.07 4.40 -3.38"]}, "heaped": {"shape": "three-dimensional", "raised_atoms": 1, "distances_between_neighbours_ang": [2.58, 2.58, 2.58, 3.09, 3.09, 3.09], "each_atom's_nearest_in_the_slab_ang": ["Ta 2.56, Ta 2.57, Ta 2.62", "Ta 2.56, Ta 2.56, Ta 2.62", "Ta 2.56, Ta 2.56, Ta 2.62", "Ta 3.78"], "heights_over_the_clean_slab's_highest_atom_but_H_ang": [1.94, 1.94, 1.94, 3.8], "largest_move_of_a_slab_atom_but_H_ang": 0.06, "bader_charge_e": -2.68, "atoms'_Hirshfeld_moments_muB": [0.0, 0.0, 0.0, 0.0], "moment_of_the_cell_muB": 0.0, "work_function_eV": 4.81, "binding_within_the_cluster_lifted_off_and_frozen_eV": 10.71, "binding_of_that_frozen_cluster_to_the_slab_eV": 17.76, "distance_to_its_periodic_image_ang": 7.6, "atoms_from_its_middle_ang": ["Pt 0.89 1.54 -0.47", "Pt -1.79 0.00 -0.47", "Pt 0.89 -1.55 -0.47", "Pt 0.00 0.00 1.40"], "nearest_slab_atoms_ang": ["Ta 2.59 -1.46 -2.38", "Ta -0.03 -2.98 -2.38", "Ta -2.56 1.52 -2.38", "Ta -2.56 -1.51 -2.38", "Ta 2.59 1.46 -2.38", "Ta -0.03 2.98 -2.38", "Ta 0.00 0.00 -2.39", "N -1.70 0.00 -3.83", "N 0.85 -1.47 -3.83", "N 0.85 1.47 -3.83"]}}, "lone_adatom": {"binding_against_the_free_atom_eV": {"PBEsol": 7.73, "r²SCAN+rVV10": 7.51, "RPBE": 6.49}, "in_PBEsol": {"each_atom's_nearest_in_the_slab_ang": ["Ta 2.56, Ta 2.56, Ta 2.56"], "heights_over_the_clean_slab's_highest_atom_but_H_ang": [1.9], "largest_move_of_a_slab_atom_but_H_ang": 0.04, "bader_charge_e": -0.9, "atoms'_Hirshfeld_moments_muB": [0.0], "moment_of_the_cell_muB": 0.0, "work_function_eV": 4.74}}, "free_atom's_unpaired_electrons": {"PBEsol": 2.0, "r²SCAN+rVV10": 2.0, "RPBE": 2.0}, "bulk_metal_cohesive_energy_eV": {"PBEsol": 6.41, "r²SCAN+rVV10": 6.11, "RPBE": 4.83}, "clean_slab_in_PBEsol": {"work_function_eV": 5.13}, "other_runs": "Those of the lone adatom, the clean slab and the other references are in this pair's record of two atoms, and each smaller cluster's in its own.", "notes_on_the_results": {"doubts": ["The program questioned the state or energy of the flat cluster of 3 in r²SCAN+rVV10 (unconfirmed_state), the flat cluster in r²SCAN+rVV10 (unconfirmed_state), the heaped cluster in r²SCAN+rVV10 (unconfirmed_state), the free atom in PBEsol (fractionally_occupied_shell) and the clean slab in r²SCAN+rVV10 (lower_energy_magnetic_state, unconfirmed_state).", "The clean slab is magnetic in r²SCAN+rVV10, which may be an artefact, and the energies there include whatever of that magnetism the metal quenches."]}, "run_times": ["relaxations with a learned potential, and not DFT, 5 runs (88 atoms): 1 to 17 s each on one shared H100.", "search for a cluster's structures on the learned potential PET-MAD-S v1.6.0 (88 atoms): 309 s on 8 vCPUs (Intel Xeon).", "search for a cluster's structures on the learned potential PET-OMat-S v1.0.0 (88 atoms): 334 s on 8 vCPUs (AMD EPYC).", "PBEsol points of a first look at a cluster, in the DFT code, 10 runs (88 atoms): 109 to 320 s each on 8 vCPUs (AMD EPYC, Intel Xeon).", "PBEsol points of a first look at a cluster (first steps chosen on PET-MAD-S v1.6.0, corrected to them), in the DFT code, 4 runs (88 atoms): 130 to 321 s each on 8 vCPUs (AMD EPYC, Intel Xeon).", "PBEsol points of a first look at a cluster (first steps chosen on PET-OMat-S v1.0.0, corrected to them), in the DFT code, 3 runs (88 atoms): 128 to 177 s each on 8 vCPUs (AMD EPYC).", "PBEsol points that relax a cluster (first steps chosen on PET-OMat-S v1.0.0, corrected to them), in the DFT code (88 atoms): 697 s on 8 vCPUs (Intel Xeon).", "PBEsol points that relax a cluster, with the search for lower states (first steps chosen on PET-MAD-S v1.6.0, corrected to them), in the DFT code (88 atoms): 590 s on 16 vCPUs (AMD EPYC).", "PBEsol points that relax a cluster, with the search for lower states (first steps chosen on PET-OMat-S v1.0.0, corrected to them), in the DFT code (88 atoms): 3,145 s on 16 vCPUs (Intel Xeon).", "PBEsol points that relax a cluster, with the search for lower states, in the DFT code (88 atoms): 901 s on 16 vCPUs (AMD EPYC).", "r²SCAN+rVV10 points that relax a cluster, with the search for lower states (first steps chosen on PET-MAD-S v1.6.0, corrected to them), in the DFT code (88 atoms): 3,447 s on 16 vCPUs (AMD EPYC).", "RPBE points that relax a cluster, with the search for lower states (first steps chosen on PET-MAD-S v1.6.0, corrected to them), in the DFT code (88 atoms): 828 s on 16 vCPUs (AMD EPYC).", "PBEsol single points of a cluster lifted off its slab, with the search for lower states, in the DFT code, 2 runs (4 atoms): 94 to 159 s each on 8 vCPUs (Intel Xeon).", "r²SCAN+rVV10 points that relax a cluster, with the search for lower states (first steps chosen on PET-OMat-S v1.0.0, corrected to them), in the DFT code (88 atoms): 5,402 s on 16 vCPUs (AMD EPYC).", "RPBE points that relax a cluster, with the search for lower states (first steps chosen on PET-OMat-S v1.0.0, corrected to them), in the DFT code (88 atoms): 1,203 s on 16 vCPUs (AMD EPYC)."]}